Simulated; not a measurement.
{"formula": "Mg2Au9", "space_group": "C2/m", "property": "orbital make-up of the electronic states", "method": {"name": "r²SCAN, with Löwdin's projections of the states", "program": "our DFT code", "known_error": "In our tests on 61 crystals, our DFT code and VASP agreed within 0.05 eV on a centre and 1 point on a share nine times in ten, but another choice of orbitals often changes a share by 10 to 60% of itself, and typically moves a centre by 0.1 eV, or by 0.3 for an early metal's d and 0.7 for a metal's p."}, "notes": ["Our DFT code projects the states on free atoms' orbitals, made orthogonal by Löwdin's method, and our own script averages over energy, so counts and shares are approximate.", "A shell's centre is the mean energy of the middle 80% of its filled states, over all its element's atoms, and its marks are the means around their 10% and 90% points. Its count includes its share of the bonds, so a formally empty shell has one too.", "Energies are from the Fermi level, and states are counted down to −12 eV. A shell may have gaps between its marks, so its centre is a mean and needn't be a level. Weight in a distant band can pull a mark far out, and the centre too.", "Densities of states are of both spins, and are converged to about 5%, except beside narrow peaks and in dips. Those at the Fermi level are averaged over about 0.1 eV, so beside a steep edge they take in its tail.", "These states are calculated without spin–orbit coupling, which would split Au 5d."], "caution": "Some of these results are doubtful; see the notes after them.", "structure": {"cell": {"a": 14.845, "b": 4.103, "c": 6.526, "beta": 106.15}, "sites": [["Mg", "4i", 0.362, 0, 0.8151], ["Au", "2a", 0, 0, 0], ["Au", "4i", 0.0891, 0, 0.4479], ["Au", "4i", 0.1825, 0, 0.9085], ["Au", "4i", 0.2706, 0, 0.365], ["Au", "4i", 0.4539, 0, 0.2609]], "relaxed_in": "r²SCAN", "starting_structure": "a guess, made by putting other elements into another crystal's structure, and relaxing or resizing it with learned potentials"}, "values": {"filled_shells": {"Au 5d": {"electrons_per_atom": 9.8, "centre_eV": -4.59, "lower_mark_eV": -6.5, "upper_mark_eV": -2.7}}, "states_at_the_fermi_level_per_eV_per_atom": 0.25, "mean_states_per_eV_per_atom_in_ranges_from_the_fermi_level": {"−1.5 to 0 eV": 0.28, "−0.3 to 0 eV": 0.25, "0 to 0.3 eV": 0.25, "0 to 1.5 eV": 0.25}, "shares_at_the_fermi_level_percent": {"Au 5d": 22, "the rest": 78}, "states_at_the_fermi_level_per_eV_per_atom_of_its_element": {"Au 5d": 0.065}}, "ground_state": {"method": "r²SCAN", "program": "our DFT code", "energy_above_hull_meV_per_atom": 0, "magnetic_order": "none"}, "notes_on_the_results": {"notes": ["Within 1.5 eV of the Fermi level the density of states, per eV and atom and averaged over about 0.1 eV, is highest (0.32) at −1.25 eV. Within 1.5 eV of the Fermi level it is lowest (0.24) at +0.95 eV.", "The rest of the states lies in shells that aren't named, such as most elements' outer s, or in no orbital, as between the atoms. At the Fermi level it is so large that the named shells are a poor description. Most metals' empty p shells aren't projected on, so their neighbours' counts and shares take in part of that weight."]}, "run_times": {"this_property": ["Our DFT code, r²SCAN single point with density of states (11 atoms, 486 k-points, 3,179-point k-mesh for the density of states): 88 s on 16 vCPUs (AMD EPYC)."]}}